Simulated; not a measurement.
{"material": "Pm-3m VRh₃(110) on P-43m Cu₃NbS₄(110)", "family": "metals on semiconductors and insulators", "design": {"substrate": "Cu3NbS4", "film": "VRh3", "fit": 1}, "method": "One abrupt interface between two stoichiometric slabs in vacuum, at 0 K, with the film strained to the substrate. Indices are on the axes of each space group's standard setting. Each crystal was relaxed beforehand in r²SCAN+rVV10 in VASP. The learned potential PET-MAD ranked its faces and endings, and with D3 chose the arrangement, and but for magnetic metals and some other magnets set the film's thinning and inner displacements and each slab's far face, which DFT holds as they are. r²SCAN+rVV10 in our DFT code (PAW, 480 eV, dipole correction) relaxed up to 6 Å on each side of the interface, and the same atoms of each slab alone, for up to three pairs of endings. The values are those of the pair with the highest work of separation less the cost of its two cuts, which is the potential's less what the bare slabs gain in DFT. Band edges are those of the unstrained bulk crystals in HSE06, plus any spin–orbit shift from r²SCAN in VASP, lined up by the atoms' potentials in each slab's middle, and followed to the interface along any field there.", "check_against_measurements": {"summary": "The barriers were compared with published measurements on 249 pairs, whatever face was measured and with a pair's two barriers related by its measured gap, and were 0.45 eV off for electrons and 0.53 for holes (root mean square), with the largest misses on wide gaps. Their differences between two substrates under one metal beat predicting none, though for electrons only narrowly without the gaps of over 5 eV, but those between two metals on one substrate didn't: they were 0.44 eV off against 0.38, though 70% of those measured at 0.2 eV or more had the right sign. The works were compared with those of 62 pairs, mostly from liquid drops on ceramics or glass and then raised by 28% (the median by which the solid metals' calculated surface energies exceed their liquids' measured surface tensions), and were 0.76 J/m² too high on average, most of all on nitrides, SiC and diamond, and their differences were worse than predicting none (1.04 against 0.54 J/m²). The dipole is unchecked. Where two metals' barriers were calculated to differ by 0.65 eV or more, the measured difference was typically a third of that, so a ranking of metals is the calculation's, and may not hold in real contacts. The 25 electron barriers that were calculated at 0.6 eV or less, with 1.5 eV or more for holes, were 0.5 eV too low on average. About a fifth of the library was added after this comparison: most of its magnets, ordered alloys and semimetals, every crystal of over 24 atoms, and those with Pr, Nd or a noble gas. Eleven electron barriers with those metals, seven of them Cr's, were then 0.77 eV off, or 0.43 without Cr on BN, which was 2.2 eV too low. Three more were stopped unfinished.", "properties": {"electron barrier": {"bar": "missed, with an error in a change of substrate of 0.63 eV, against a bar of 0.40 and 1.31 for predicting no change", "least_change_taken_as_resolved": "0.65 eV"}, "hole barrier": {"bar": "missed, with an error in a change of substrate of 0.80 eV, against a bar of 0.40 and 1.71 for predicting no change", "least_change_taken_as_resolved": "0.8 eV"}}, "failed": {"a barrier's change between two metals on one substrate": "an error of 0.44 eV, against a bar of 0.40 and 0.38 for predicting no change", "work of separation": "an error in a change of 1.04 J/m², against a bar of 0.45 and 0.54 for predicting no change"}}, "known_limit": "Against measurements of liquid metals on crystals with a gap, this method's works of separation did worse than predicting no change. They are those of ideal, clean faces, and can be many times the measured ones, above all on diamond, SiC and nitrides.", "warnings": ["Nothing tests how far the two crystals would react in time, or whether this interface could be grown. Other faces, endings or oxygen contents can give very different values."], "caution": "Some of these results are doubtful; see the notes after them.", "substrate": {"formula": "Cu3NbS4", "space_group": "P-43m", "lattice_lengths_A": [5.448, 5.448, 5.448], "face": "(110)", "cells_in_the_ending": 1, "outer_planes_before_relaxing": "CuS, CuNbS₂ at 1.9 Å (the cut goes through a plane of Cu₂S₂, and leaves it partly filled, with CuS)", "on_the_relaxed_bare_face": "each element's outermost atom lies at a depth of 0.0 Å for S, 1.7 Å for Nb and 1.9 Å for Cu", "hse06_gap_eV": 2.58, "r2scan_rvv10_gap_without_spin_orbit_coupling_eV": 1.81, "spin_orbit_coupling_included": true, "bare_ionisation_energy_eV": 7.35, "bare_electron_affinity_eV": 4.78}, "film": {"formula": "VRh3", "space_group": "Pm-3m", "lattice_lengths_A": [3.769, 3.769, 3.769], "face": "(110)", "cells_in_the_ending": 1, "outer_planes_before_relaxing": "Rh₂, VRh at 1.3 Å, Rh₂ at 2.7 Å", "on_the_relaxed_bare_face": "each element's outermost atom lies at a depth of 0.0 Å for Rh and 1.2 Å for V", "note": "The lattice lengths are the unstrained crystal's, and the bare levels the strained film's.", "bare_work_function_eV": 4.31}, "fit": "2 cells of VRh₃(110) on 1 of Cu₃NbS₄(110), with [1-10] along [001], in 42.0 Å² and 80 atoms; the film is strained by +2.2% and +2.2% in the plane and −1.1% along its normal", "values": {"electron_barrier_eV": 1.27, "hole_barrier_eV": 1.31, "work_of_separation_J_per_m2": 2.77, "shortest_distance_across_A": 2.26, "interface_dipole_eV": -1.73}, "standard_errors": {}, "definitions": {"electron_barrier_eV": "The substrate's conduction edge less the Fermi level.", "hole_barrier_eV": "The Fermi level less the substrate's valence edge.", "work_of_separation_J_per_m2": "The energy to part the interface into two relaxed slabs, with the film still strained.", "shortest_distance_across_A": "The shortest distance between an atom of the substrate and one of the film.", "interface_dipole_eV": "How far joining raises the film's levels against the substrate's, from where a common vacuum level puts them."}, "search": ["the learned potential PET-MAD, with D3's dispersion, relaxed 32 placings of 3 pairs of endings, and has a work of separation of 2.84 J/m² for this one", "Cu₃NbS₄ ends, before relaxing and in one cell of its face, in CuS, CuNbS₂ at 1.9 Å (the cut goes through a plane of Cu₂S₂, and leaves it partly filled, with CuS)", "VRh₃ ends, before relaxing and in one cell of its face, in Rh₂, VRh at 1.3 Å, Rh₂ at 2.7 Å"], "other_endings": ["in the same DFT with VRh₃ ending in VRh, Rh₂ at 1.3 Å, VRh at 2.7 Å, which ranks 0.11 J/m² behind: electron barrier 0.95 eV, hole barrier 1.63 eV, dipole −1.38 eV and work of separation 2.65 J/m², with a bare work function of 4.35 eV for VRh₃ and Rh–S nearest across (its joined cell's furthest atom, of S, moved 3.96 Å; less sure, for a rearranged joined cell, a rearranged bare slab and the start of a reaction or of mixing)", "in the same DFT with VRh₃ ending in Rh, VRh at 1.3 Å, Rh₂ at 2.7 Å (the cut goes through a plane of Rh₂, and leaves it partly filled, with Rh), which ranks 0.29 J/m² behind: electron barrier 1.10 eV, hole barrier 1.48 eV, dipole −1.70 eV and work of separation 2.64 J/m², with a bare work function of 4.17 eV for VRh₃ and Rh–S nearest across (its joined cell's furthest atom, of S, moved 1.75 Å; less sure, for a rearranged joined cell, a rearranged bare slab and the start of a reaction or of mixing)"], "bonding": "shortest distance across 2.26 Å (V–S, the film's atom first); contacts within 1.17 times their covalent radii and 0.7 Å of both atoms' shortest: V–S 2.4 per nm² at 2.26 Å, Rh–S 16.7 per nm² at 2.32–2.56 Å, Rh–Nb 9.5 per nm² at 2.52–2.91 Å, V–Cu 2.4 per nm² at 2.59 Å, Rh–Cu 19.1 per nm² at 2.60–2.93 Å", "structure": {"cell_A": [[5.448, 0.0, 0.0], [0.0, 7.704, 0.0], [0.0, 0.0, 44.8]], "symbols": "Cu S Cu Nb S S S Cu Cu S Cu Nb S S S Cu Cu S Cu Nb S S S Cu Cu S Cu Nb S S S Cu Cu S Cu Nb S S S Cu V Rh Rh Rh V Rh Rh Rh V Rh Rh Rh V Rh Rh Rh V Rh Rh Rh V Rh Rh Rh V Rh Rh Rh V Rh Rh Rh V Rh Rh Rh V Rh Rh Rh", "substrate_atoms": 40, "positions_from_the_learned_potential_A": [[2.97, 5.98, 7.37], [4.18, 4.19, 6.93], [0.01, 3.94, 8.86], [2.74, 3.85, 8.76], [1.4, 5.81, 8.93], [1.36, 2.04, 8.82], [4.03, 3.81, 10.68], [2.67, 1.93, 10.73], [2.77, 5.74, 10.78], [4.06, 0.0, 10.79], [0.0, 0.0, 12.68], [2.72, 0.0, 12.68], [1.39, 1.89, 12.68], [1.39, 5.82, 12.68], [4.06, 0.0, 14.56], [2.72, 5.78, 14.6], [2.72, 1.93, 14.6], [4.06, 3.85, 14.64], [0.0, 3.85, 16.53], [2.72, 3.85, 16.53], [1.39, 5.74, 16.53], [1.39, 1.96, 16.53], [4.06, 3.85, 18.41], [2.72, 1.93, 18.45], [2.72, 5.78, 18.45], [4.06, 0.0, 18.49], [0.0, 0.0, 20.38], [2.72, 0.0, 20.38], [1.39, 1.89, 20.38], [1.39, 5.82, 20.38], [4.07, 0.02, 22.26], [2.71, 5.77, 22.38], [2.73, 1.99, 22.29], [3.85, 3.85, 22.78], [4.82, 3.59, 24.87], [2.23, 3.85, 24.54], [0.9, 5.69, 23.79], [1.24, 1.74, 24.02], [4.39, 7.51, 25.47], [2.1, 7.39, 24.74], [4.63, 7.49, 37.73], [1.9, 7.48, 37.87], [0.51, 1.7, 36.79], [3.29, 1.71, 36.79], [1.9, 7.49, 35.4], [4.63, 7.49, 35.37], [3.26, 1.71, 34.09], [0.55, 1.71, 34.09], [4.63, 7.49, 32.77], [1.9, 7.49, 32.77], [0.54, 1.71, 31.45], [3.27, 1.71, 31.45], [1.89, 7.48, 30.1], [4.61, 7.48, 30.2], [3.25, 1.73, 28.82], [0.55, 1.71, 28.83], [4.73, 7.52, 27.7], [1.89, 7.48, 27.57], [0.47, 1.67, 26.22], [3.23, 1.74, 26.19], [4.63, 3.63, 37.73], [1.9, 3.63, 37.87], [0.51, 5.56, 36.79], [3.29, 5.56, 36.79], [1.9, 3.63, 35.4], [4.63, 3.63, 35.37], [3.26, 5.56, 34.09], [0.55, 5.56, 34.09], [4.63, 3.63, 32.77], [1.9, 3.63, 32.77], [0.54, 5.56, 31.45], [3.27, 5.56, 31.45], [1.94, 3.64, 30.14], [4.63, 3.63, 30.15], [3.22, 5.54, 28.85], [0.51, 5.56, 28.8], [4.62, 3.62, 27.45], [1.86, 3.64, 27.5], [0.55, 5.55, 26.15], [3.33, 5.5, 26.24]], "relaxed_positions_A": [[2.97, 5.98, 7.37], [4.18, 4.19, 6.93], [0.01, 3.94, 8.86], [2.74, 3.85, 8.76], [1.4, 5.81, 8.93], [1.36, 2.04, 8.82], [4.03, 3.81, 10.68], [2.67, 1.93, 10.73], [2.77, 5.74, 10.78], [4.06, 0.0, 10.79], [0.0, 0.0, 12.68], [2.72, 0.0, 12.68], [1.39, 1.89, 12.68], [1.39, 5.82, 12.68], [4.06, 0.0, 14.56], [2.72, 5.78, 14.6], [2.72, 1.93, 14.6], [4.06, 3.85, 14.64], [0.0, 3.85, 16.53], [2.72, 3.85, 16.53], [1.39, 5.74, 16.53], [1.39, 1.96, 16.53], [4.06, 3.85, 18.41], [2.72, 1.93, 18.45], [2.72, 5.78, 18.45], [4.06, 0.0, 18.49], [0.0, 0.0, 20.38], [2.72, 0.0, 20.38], [1.39, 1.89, 20.38], [1.39, 5.82, 20.38], [4.07, 0.04, 22.24], [2.73, 5.77, 22.36], [2.78, 2.02, 22.22], [3.85, 3.86, 22.81], [4.8, 3.65, 24.89], [2.21, 3.94, 24.66], [0.87, 5.68, 23.76], [1.59, 1.63, 24.21], [4.46, 7.48, 25.48], [2.22, 7.22, 24.74], [4.59, 7.49, 37.78], [1.86, 7.48, 37.91], [0.47, 1.7, 36.83], [3.25, 1.71, 36.83], [1.86, 7.49, 35.44], [4.59, 7.49, 35.41], [3.21, 1.71, 34.13], [0.51, 1.71, 34.13], [4.59, 7.49, 32.81], [1.86, 7.49, 32.81], [0.5, 1.71, 31.49], [3.23, 1.71, 31.49], [1.84, 7.46, 30.13], [4.58, 7.49, 30.24], [3.23, 1.73, 28.83], [0.5, 1.73, 28.86], [4.64, 7.58, 27.73], [1.85, 7.47, 27.63], [0.44, 1.7, 26.23], [3.15, 1.64, 26.18], [4.59, 3.64, 37.78], [1.86, 3.63, 37.91], [0.47, 5.56, 36.83], [3.25, 5.56, 36.83], [1.86, 3.63, 35.44], [4.59, 3.63, 35.41], [3.21, 5.56, 34.13], [0.51, 5.56, 34.13], [4.59, 3.63, 32.81], [1.86, 3.63, 32.81], [0.5, 5.56, 31.49], [3.23, 5.56, 31.49], [1.88, 3.65, 30.2], [4.57, 3.64, 30.19], [3.16, 5.53, 28.91], [0.45, 5.54, 28.82], [4.59, 3.57, 27.48], [1.85, 3.63, 27.53], [0.58, 5.57, 26.16], [3.36, 5.46, 26.3]], "largest_force_eV_per_A": 0.053}, "notes_on_the_results": {"warnings": ["Cu₃NbS₄'s bare levels, and so the dipole, are those of its partly filled plane, and may be far from a real surface's. So may the line-up, where the crystals hardly bond.", "The joined cell has rearranged, moving an atom of S in Cu₃NbS₄ by 3.7 Å, and another search could end elsewhere.", "The crystals have begun to react or mix, and the values include that. These atoms have lost at least half of their shortest bonds to their own crystal, and are bonded to the other: 1 Cu of Cu₃NbS₄ (from S to V) and 1 S of Cu₃NbS₄ (from Cu to V).", "Alone, the slab of Cu₃NbS₄ has rearranged, moving an atom of Cu by 3.3 Å. Its bare levels are that slab's, and the work is measured against it."]}, "run_times": ["structure search with the learned potential PET-MAD and D3 (80 atoms): 235 s on 16 vCPUs (AMD EPYC).", "r²SCAN+rVV10 potentials and edges of a bulk crystal in our DFT code (8 atoms): 8 s on 16 vCPUs (Intel Xeon).", "HSE06 band edges of a bulk crystal in our DFT code (8 atoms): 28 s on 16 vCPUs (AMD EPYC).", "r²SCAN+rVV10 relaxation of a slab in our DFT code, 7 runs (40 to 80 atoms): 40 to 433 s each on 16 vCPUs (AMD EPYC, Intel Xeon).", "r²SCAN+rVV10 single point of a slab in our DFT code, 7 runs (40 to 80 atoms): 29 to 177 s each on 16 vCPUs (Intel Xeon)."]}